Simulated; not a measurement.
{"series": "Ordered monolayers: R = octadecyl; R–SH → RS* + H*", "what_changes": "the face", "about": "These values are gathered from the members' own records, and the series may have further members that aren't given here. A pair of members is compared in the methods that have both. The methods disagree on it if two put it in opposite orders, each by more than any stated margin, and it's otherwise too close to tell if one is within that margin. Signs are counted likewise. A percentage is null where the mean size is within the margin. Agreement between methods doesn't show that they're right.", "quantities": [{"quantity": "the energy of the equation, per molecule, in eV", "members": [{"member": "bare AlN(10-10)", "note": "At 4.32 molecules per nm².", "rev-vdW-DF2": -4.4, "r²SCAN+rVV10": -4.58, "optB88-vdW": -5.07, "BEEF-vdW": -3.89}, {"member": "bare GaN(10-10)", "note": "At 4.06 molecules per nm².", "rev-vdW-DF2": -4.19, "r²SCAN+rVV10": -4.42, "optB88-vdW": -4.89, "BEEF-vdW": -3.58}, {"member": "bare MgO(100)", "note": "At 4.55 molecules per nm². Protons moved as it relaxed. In each cell the molecules have given 1 to the face, where by the equation they give 2. The values are of the relaxed structure.", "rev-vdW-DF2": -2.0, "r²SCAN+rVV10": -2.14, "optB88-vdW": -2.69, "BEEF-vdW": -1.36}, {"member": "bare RuO₂(110)", "note": "At 5.10 molecules per nm². A run with spin in rev-vdW-DF2, on the relaxations' k-points, kept 1.1 μB a cell, which the values leave out.", "rev-vdW-DF2": -3.2, "r²SCAN+rVV10": -3.34, "optB88-vdW": -3.84, "BEEF-vdW": -2.56}, {"member": "bare anatase TiO₂(101)", "note": "At 3.45 molecules per nm². Protons moved as it relaxed. In each cell the molecules have given none to the face, where by the equation they give 2. The values are of the relaxed structure.", "rev-vdW-DF2": -2.24, "r²SCAN+rVV10": -2.31, "optB88-vdW": -2.95, "BEEF-vdW": -1.71}, {"member": "bare hexagonal La₂O₃(0001)", "note": "At 3.74 molecules per nm². One of the face's O has moved by 2.4 Å under the layer, and the values include that change of the face.", "rev-vdW-DF2": -2.74, "r²SCAN+rVV10": -2.94, "optB88-vdW": -3.38, "BEEF-vdW": -2.26}, {"member": "bare monoclinic HfO₂(-111)", "note": "At 4.58 molecules per nm². Protons moved as it relaxed. In each cell the molecules have given 1 to the face, where by the equation they give 2. The values are of the relaxed structure.", "rev-vdW-DF2": -2.58, "r²SCAN+rVV10": -2.79, "optB88-vdW": -3.26, "BEEF-vdW": -1.56}, {"member": "bare monoclinic HfO₂(001)", "note": "At 3.79 molecules per nm².", "rev-vdW-DF2": -2.94, "r²SCAN+rVV10": -3.2, "optB88-vdW": -3.61, "BEEF-vdW": -2.08}, {"member": "bare monoclinic WO₃(001)", "note": "At 3.69 molecules per nm². Protons moved as it relaxed. In each cell the molecules have given none to the face, where by the equation they give 2. The values are of the relaxed structure.", "rev-vdW-DF2": -2.39, "r²SCAN+rVV10": -2.46, "optB88-vdW": -3.1, "BEEF-vdW": -1.72}, {"member": "bare monoclinic ZrO₂(-111)", "note": "At 4.51 molecules per nm². Protons moved as it relaxed. In each cell the molecules have given 1 to the face, where by the equation they give 2. The values are of the relaxed structure.", "rev-vdW-DF2": -2.53, "r²SCAN+rVV10": -2.71, "optB88-vdW": -3.22, "BEEF-vdW": -1.59}, {"member": "bare monoclinic ZrO₂(001)", "note": "At 3.73 molecules per nm².", "rev-vdW-DF2": -2.88, "r²SCAN+rVV10": -3.11, "optB88-vdW": -3.56, "BEEF-vdW": -2.03}, {"member": "bare rutile GeO₂(110)", "note": "At 3.74 molecules per nm².", "rev-vdW-DF2": -2.7, "r²SCAN+rVV10": -2.92, "optB88-vdW": -3.35, "BEEF-vdW": -1.87}, {"member": "bare rutile SnO₂(110)", "note": "At 4.66 molecules per nm². The layer closes the slab's gap, so electrons pass between the molecules and the slab. These functionals' gaps are too small, so the change of work function may be far off: for a thiol on SnO₂ that transfer made about 1 eV (40%) of it.", "rev-vdW-DF2": -2.68, "r²SCAN+rVV10": -2.89, "optB88-vdW": -3.35, "BEEF-vdW": -1.82}, {"member": "bare rutile TiO₂(110)", "note": "At 3.49 molecules per nm². Protons moved as it relaxed. In each cell the molecules have given 1 to the face, where by the equation they give 2. The values are of the relaxed structure.", "rev-vdW-DF2": -2.31, "r²SCAN+rVV10": -2.49, "optB88-vdW": -3.03, "BEEF-vdW": -1.5}, {"member": "bare tetragonal SrTiO₃(001), SrO-ended", "note": "At 4.95 molecules per nm². This slab is thin: with four more planes, one layer's change of work function grew by 0.29 eV (12%), and the energy moved by at most 0.05 eV (4%). Protons moved as it relaxed. In each cell the molecules have given 2 to the face, where by the equation they give 3. The values are of the relaxed structure.", "rev-vdW-DF2": -2.59, "r²SCAN+rVV10": -2.73, "optB88-vdW": -3.28, "BEEF-vdW": -2.13}, {"member": "bare tetragonal SrTiO₃(001), TiO₂-ended", "note": "At 4.95 molecules per nm². Protons moved as it relaxed. In each cell the molecules have given 2 to the face, where by the equation they give 3. The values are of the relaxed structure.", "rev-vdW-DF2": -2.54, "r²SCAN+rVV10": -2.7, "optB88-vdW": -3.24, "BEEF-vdW": -1.92}, {"member": "bare wurtzite ZnO(10-10)", "note": "At 4.47 molecules per nm².", "rev-vdW-DF2": -3.17, "r²SCAN+rVV10": -3.35, "optB88-vdW": -3.86, "BEEF-vdW": -2.62}, {"member": "bare α-Al₂O₃(0001)", "note": "At 5.11 molecules per nm².", "rev-vdW-DF2": -2.78, "r²SCAN+rVV10": -2.89, "optB88-vdW": -3.48, "BEEF-vdW": -2.08}, {"member": "bare α-Al₂O₃(1-102)", "note": "At 4.11 molecules per nm².", "rev-vdW-DF2": -2.96, "r²SCAN+rVV10": -3.14, "optB88-vdW": -3.63, "BEEF-vdW": -2.1}, {"member": "bare β-Ga₂O₃(010)", "note": "At 4.37 molecules per nm². The values are for the face as it was prepared, unless a doubt says otherwise. ", "rev-vdW-DF2": -3.35, "r²SCAN+rVV10": -3.53, "optB88-vdW": -4.01, "BEEF-vdW": -2.79}, {"member": "bare β-Ga₂O₃(010), rebuilt into ridges", "note": "At 4.37 molecules per nm². One of the face's O has moved by 3.2 Å under the layer, and the values include that change of the face.", "rev-vdW-DF2": -3.13, "r²SCAN+rVV10": -3.32, "optB88-vdW": -3.81, "BEEF-vdW": -2.57}], "agreement": {"margin": 0.1, "r²SCAN+rVV10 against rev-vdW-DF2": {"on_each_member's_sign": {"agree": 21, "disagree": 0}, "on_each_pair's_order": {"agree": 186, "disagree": 0, "too_close_to_tell": 24}, "mean_difference": -0.174, "mean_absolute_difference_as_percent_of_the_mean_size": 6.1, "mean_absolute_difference_in_changes_between_members_as_percent_of_their_mean_size": 8.9}, "optB88-vdW against rev-vdW-DF2": {"on_each_member's_sign": {"agree": 21, "disagree": 0}, "on_each_pair's_order": {"agree": 184, "disagree": 0, "too_close_to_tell": 26}, "mean_difference": -0.681, "mean_absolute_difference_as_percent_of_the_mean_size": 23.7, "mean_absolute_difference_in_changes_between_members_as_percent_of_their_mean_size": 4.1}, "BEEF-vdW against rev-vdW-DF2": {"on_each_member's_sign": {"agree": 21, "disagree": 0}, "on_each_pair's_order": {"agree": 167, "disagree": 8, "too_close_to_tell": 35}, "mean_difference": 0.693, "mean_absolute_difference_as_percent_of_the_mean_size": 24.1, "mean_absolute_difference_in_changes_between_members_as_percent_of_their_mean_size": 30.6}}}, {"quantity": "the change of work function, in eV"}]}